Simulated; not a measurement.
{"material": "Fd-3m MgCu₂(111) on P-3m1 HfS₂(0001)", "family": "metals on semiconductors and insulators", "design": {"substrate": "HfS2", "film": "MgCu2", "fit": 1}, "method": "One abrupt interface between two stoichiometric slabs in vacuum, at 0 K, with the film strained to the substrate. Indices are on the axes of each space group's standard setting. Each crystal was relaxed beforehand in r²SCAN+rVV10 in VASP. The learned potential PET-MAD ranked its faces and endings, and with D3 chose the arrangement, and but for magnetic metals and some other magnets set the film's thinning and inner displacements and each slab's far face, which DFT holds as they are. r²SCAN+rVV10 in our DFT code (PAW, 480 eV, dipole correction) relaxed up to 6 Å on each side of the interface, and the same atoms of each slab alone, for up to three pairs of endings. The values are those of the pair with the highest work of separation less the cost of its two cuts, which is the potential's less what the bare slabs gain in DFT. Band edges are those of the unstrained bulk crystals in HSE06, plus any spin–orbit shift from r²SCAN in VASP, lined up by the atoms' potentials in each slab's middle, and followed to the interface along any field there.", "check_against_measurements": {"summary": "The barriers were compared with published measurements on 249 pairs, whatever face was measured and with a pair's two barriers related by its measured gap, and were 0.45 eV off for electrons and 0.53 for holes (root mean square), with the largest misses on wide gaps. Their differences between two substrates under one metal beat predicting none, though for electrons only narrowly without the gaps of over 5 eV, but those between two metals on one substrate didn't: they were 0.44 eV off against 0.38, though 70% of those measured at 0.2 eV or more had the right sign. The works were compared with those of 62 pairs, mostly from liquid drops on ceramics or glass and then raised by 28% (the median by which the solid metals' calculated surface energies exceed their liquids' measured surface tensions), and were 0.76 J/m² too high on average, most of all on nitrides, SiC and diamond, and their differences were worse than predicting none (1.04 against 0.54 J/m²). The dipole is unchecked. Where two metals' barriers were calculated to differ by 0.65 eV or more, the measured difference was typically a third of that, so a ranking of metals is the calculation's, and may not hold in real contacts. The 25 electron barriers that were calculated at 0.6 eV or less, with 1.5 eV or more for holes, were 0.5 eV too low on average. About a fifth of the library was added after this comparison: most of its magnets, ordered alloys and semimetals, every crystal of over 24 atoms, and those with Pr, Nd or a noble gas. Eleven electron barriers with those metals, seven of them Cr's, were then 0.77 eV off, or 0.43 without Cr on BN, which was 2.2 eV too low. Three more were stopped unfinished.", "properties": {"electron barrier": {"bar": "missed, with an error in a change of substrate of 0.63 eV, against a bar of 0.40 and 1.31 for predicting no change", "least_change_taken_as_resolved": "0.65 eV"}, "hole barrier": {"bar": "missed, with an error in a change of substrate of 0.80 eV, against a bar of 0.40 and 1.71 for predicting no change", "least_change_taken_as_resolved": "0.8 eV"}}, "failed": {"a barrier's change between two metals on one substrate": "an error of 0.44 eV, against a bar of 0.40 and 0.38 for predicting no change", "work of separation": "an error in a change of 1.04 J/m², against a bar of 0.45 and 0.54 for predicting no change"}}, "known_limit": "Against measurements of liquid metals on crystals with a gap, this method's works of separation did worse than predicting no change. They are those of ideal, clean faces, and can be many times the measured ones, above all on diamond, SiC and nitrides.", "warnings": ["Nothing tests how far the two crystals would react in time, or whether this interface could be grown. Other faces, endings or oxygen contents can give very different values."], "caution": "Some of these results are doubtful; see the notes after them.", "substrate": {"formula": "HfS2", "space_group": "P-3m1", "lattice_lengths_A": [3.63, 3.63, 5.885], "face": "(0001)", "cells_in_the_ending": 1, "outer_planes_before_relaxing": "S, Hf at 1.4 Å, S at 2.9 Å", "on_the_relaxed_bare_face": "each element's outermost atom lies at a depth of 0.0 Å for S and 1.4 Å for Hf", "hse06_gap_eV": 1.85, "r2scan_rvv10_gap_without_spin_orbit_coupling_eV": 1.33, "spin_orbit_coupling_included": true, "bare_ionisation_energy_eV": 6.81, "bare_electron_affinity_eV": 4.96}, "film": {"formula": "MgCu2", "space_group": "Fd-3m", "lattice_lengths_A": [6.94, 6.94, 6.94], "face": "(111)", "cells_in_the_ending": 1, "outer_planes_before_relaxing": "Cu₃, Mg at 1.5 Å, Cu at 2.0 Å, Mg at 2.5 Å", "on_the_relaxed_bare_face": "each element's outermost atom lies at a depth of 0.0 Å for Cu and 1.3 Å for Mg", "note": "The lattice lengths are the unstrained crystal's, and the bare levels the strained film's.", "bare_work_function_eV": 4.58}, "fit": "4 cells of MgCu₂(111) on 7 of HfS₂(0001), with [01-1] along [5-4-10], in 79.9 Å² and 156 atoms; the film is strained by −2.1% and −2.1% in the plane and +1.6% along its normal", "values": {"electron_barrier_eV": 0.23, "hole_barrier_eV": 1.62, "work_of_separation_J_per_m2": 1.01, "shortest_distance_across_A": 2.28, "interface_dipole_eV": -0.6}, "standard_errors": {"work_of_separation_J_per_m2": 0.06, "electron_barrier_eV": 0.2, "hole_barrier_eV": 0.2, "interface_dipole_eV": 0.32, "shortest_distance_across_A": 0.04}, "definitions": {"electron_barrier_eV": "The substrate's conduction edge less the Fermi level.", "hole_barrier_eV": "The Fermi level less the substrate's valence edge.", "work_of_separation_J_per_m2": "The energy to part the interface into two relaxed slabs, with the film still strained.", "shortest_distance_across_A": "The shortest distance between an atom of the substrate and one of the film.", "interface_dipole_eV": "How far joining raises the film's levels against the substrate's, from where a common vacuum level puts them.", "standard_errors": "Rough allowances for tied endings, a field in a slab, charge in r²SCAN's bands or a semimetal's gap on the k-mesh. They aren't statistical, and leave out the method's own error."}, "search": ["the learned potential PET-MAD, with D3's dispersion, relaxed 48 placings of 3 pairs of endings, and has a work of separation of 1.18 J/m² for this one", "HfS₂ ends, before relaxing and in one cell of its face, in S, Hf at 1.4 Å, S at 2.9 Å", "MgCu₂ ends, before relaxing and in one cell of its face, in Cu₃, Mg at 1.5 Å, Cu at 2.0 Å, Mg at 2.5 Å"], "other_endings": ["in the same DFT with MgCu₂ ending in Mg, Cu at 0.5 Å, Mg at 1.0 Å, Cu₃ at 2.5 Å, which ranks 0.11 J/m² behind: electron barrier 0.21 eV, hole barrier 1.63 eV, dipole −1.11 eV and work of separation 0.89 J/m², with a bare work function of 4.06 eV for MgCu₂ and Mg–S nearest across (its joined cell's furthest atom, of Mg, moved 0.35 Å; less sure, for charge in r²SCAN's own bands)", "in the same DFT with MgCu₂ ending in Mg, Cu₃ at 1.5 Å, which ranks 0.16 J/m² behind: electron barrier 0.23 eV, hole barrier 1.62 eV, dipole −2.06 eV and work of separation 0.92 J/m², with a bare work function of 3.13 eV for MgCu₂ and Mg–S nearest across (its joined cell's furthest atom, of Mg, moved 0.27 Å; less sure, for charge in r²SCAN's own bands)", "another pair of endings ties with the first, in this ranking or in the potential's alone, so its values could have come first"], "bonding": "shortest distance across 2.28 Å (Cu–S, the film's atom first); contacts within 1.17 times their covalent radii and 0.7 Å of both atoms' shortest: Cu–S 11.3 per nm² at 2.28–2.53 Å", "structure": {"cell_A": [[-1.815, 9.431, 0.0], [-7.26, -6.287, 0.0], [0.0, 0.0, 48.0]], "symbols": "S Hf S S Hf S S Hf S S Hf S S Hf S S Hf S S Hf S S Hf S S Hf S S Hf S S Hf S S Hf S S Hf S S Hf S S Hf S S Hf S S Hf S S Hf S S Hf S S Hf S S Hf S S Hf S S Hf S S Hf S S Hf S S Hf S S Hf S S Hf S Mg Cu Mg Cu Cu Cu Mg Cu Mg Cu Cu Cu Mg Cu Mg Cu Cu Cu Mg Cu Mg Cu Cu Cu Mg Cu Mg Cu Cu Cu Mg Cu Mg Cu Cu Cu Mg Cu Mg Cu Cu Cu Mg Cu Mg Cu Cu Cu Mg Cu Mg Cu Cu Cu Mg Cu Mg Cu Cu Cu Mg Cu Mg Cu Cu Cu Mg Cu Mg Cu Cu Cu", "substrate_atoms": 84, "positions_from_the_learned_potential_A": [[-3.63, -2.1, 7.44], [-5.45, -3.16, 8.88], [-5.45, -1.06, 10.31], [-3.63, -2.1, 13.32], [-5.44, -3.14, 14.76], [-5.44, -1.05, 16.2], [-3.63, -2.1, 19.21], [-5.44, -3.14, 20.65], [-5.44, -1.05, 22.08], [-3.62, -2.1, 24.97], [-5.41, -3.15, 26.4], [-5.43, -1.1, 27.94], [-5.45, 1.04, 7.44], [-7.27, -0.01, 8.88], [-7.26, 2.09, 10.31], [-5.44, 1.05, 13.32], [-7.26, 0.0, 14.76], [-7.26, 2.1, 16.2], [-5.44, 1.05, 19.21], [-7.26, 0.0, 20.65], [-7.26, 2.1, 22.08], [-5.45, 1.06, 25.03], [-7.23, -0.03, 26.44], [-7.24, 2.09, 28.03], [-1.82, 1.04, 7.44], [-3.64, -0.01, 8.88], [-3.63, 2.09, 10.31], [-1.81, 1.05, 13.32], [-3.63, 0.0, 14.76], [-3.63, 2.1, 16.2], [-1.81, 1.05, 19.21], [-3.63, 0.0, 20.65], [-3.63, 2.1, 22.08], [-1.79, 1.0, 24.98], [-3.63, -0.02, 26.4], [-3.57, 2.1, 27.87], [-3.63, 4.18, 7.44], [-5.45, 3.13, 8.88], [-5.45, 5.23, 10.31], [-3.63, 4.19, 13.32], [-5.44, 3.14, 14.76], [-5.44, 5.24, 16.2], [-3.63, 4.19, 19.21], [-5.44, 3.14, 20.65], [-5.44, 5.24, 22.08], [-3.65, 4.19, 24.97], [-5.42, 3.16, 26.44], [-5.39, 5.26, 27.92], [-7.26, 4.18, 7.44], [-1.82, 9.42, 8.88], [-7.26, -4.2, 10.31], [-7.26, 4.19, 13.32], [0.0, 0.0, 14.76], [-7.26, -4.19, 16.2], [-7.26, 4.19, 19.21], [0.0, 0.0, 20.65], [-7.26, -4.19, 22.08], [-7.25, 4.16, 25.03], [-0.01, -0.01, 26.44], [-7.28, -4.17, 27.88], [-7.26, -2.1, 7.44], [-1.82, 3.13, 8.88], [-1.82, 5.23, 10.31], [-7.26, -2.1, 13.32], [-1.81, 3.14, 14.76], [-1.81, 5.24, 16.2], [-7.26, -2.1, 19.21], [-1.81, 3.14, 20.65], [-1.81, 5.24, 22.08], [-7.22, -2.08, 24.98], [-1.8, 3.14, 26.32], [-1.82, 5.2, 27.86], [-1.82, 7.33, 7.44], [-3.64, 6.27, 8.88], [-1.82, -1.06, 10.31], [-1.81, 7.33, 13.32], [-3.63, 6.29, 14.76], [-1.81, -1.05, 16.2], [-1.81, 7.33, 19.21], [-3.63, 6.29, 20.65], [-1.81, -1.05, 22.08], [-1.77, 7.34, 25.02], [-3.62, 6.3, 26.38], [-1.83, -1.04, 27.93], [-6.27, 4.7, 40.56], [-6.27, -2.64, 40.08], [-3.55, -2.12, 39.54], [-7.63, -2.9, 38.06], [-5.82, -1.33, 38.05], [-5.37, -3.69, 38.06], [-3.55, -2.11, 36.53], [-6.27, 4.7, 36.04], [-6.27, -2.64, 35.54], [-2.19, -1.85, 34.01], [-4.0, -3.43, 34.01], [-4.46, -1.07, 34.01], [-6.27, -2.63, 32.54], [-3.55, -2.11, 31.98], [-6.3, 4.72, 31.47], [-4.94, -2.26, 30.0], [-6.73, -3.9, 30.1], [-4.54, 6.19, 30.0], [-1.74, 3.12, 40.56], [-3.55, 5.22, 40.08], [-8.09, -0.54, 39.54], [-4.91, 4.96, 38.06], [-3.1, 6.53, 38.05], [-2.64, 4.17, 38.06], [-8.09, -0.54, 36.53], [-1.74, 3.13, 36.04], [-3.55, 5.22, 35.54], [-6.73, -0.28, 34.03], [-1.28, 4.44, 34.03], [-1.74, 6.8, 34.05], [-3.56, 5.22, 32.54], [-8.11, -0.49, 32.04], [-1.74, 3.13, 31.5], [-2.22, 5.47, 30.1], [-4.01, 3.9, 30.16], [-7.18, -1.57, 30.15], [-5.37, -0.02, 40.56], [-7.18, 2.08, 40.08], [-4.46, 2.6, 39.54], [-8.54, 1.81, 38.06], [-6.73, 3.39, 38.05], [-6.27, 1.03, 38.06], [-4.46, 2.6, 36.53], [-5.37, -0.02, 36.04], [-7.18, 2.08, 35.54], [-3.1, 2.87, 34.03], [-4.91, 1.29, 34.06], [-5.36, 3.65, 34.04], [-7.18, 2.08, 32.57], [-4.49, 2.56, 32.05], [-5.34, -0.01, 31.47], [-5.83, 2.32, 30.09], [-7.66, 0.79, 30.08], [-3.52, 1.54, 30.1], [-2.64, 7.84, 40.56], [-2.64, 0.51, 40.08], [-7.18, -5.26, 39.54], [-4.0, 0.24, 38.06], [-2.19, 1.81, 38.05], [-1.74, -0.54, 38.06], [-7.18, -5.26, 36.53], [-2.64, 7.84, 36.04], [-2.64, 0.51, 35.54], [-5.82, -4.99, 34.05], [-0.38, -0.28, 34.04], [-0.83, 2.08, 34.02], [-2.64, 0.5, 32.53], [-7.13, -5.27, 32.04], [-2.65, 7.82, 31.46], [-1.27, 0.78, 30.13], [-2.99, -0.82, 30.01], [-8.06, 3.13, 30.08]], "relaxed_positions_A": [[-3.63, -2.1, 7.44], [-5.45, -3.16, 8.88], [-5.45, -1.06, 10.31], [-3.63, -2.1, 13.32], [-5.44, -3.14, 14.76], [-5.44, -1.05, 16.2], [-3.63, -2.1, 19.21], [-5.44, -3.14, 20.65], [-5.44, -1.05, 22.08], [-3.62, -2.1, 24.98], [-5.42, -3.15, 26.41], [-5.41, -1.11, 27.95], [-5.45, 1.04, 7.44], [-7.27, -0.01, 8.88], [-7.26, 2.09, 10.31], [-5.44, 1.05, 13.32], [-7.26, 0.0, 14.76], [-7.26, 2.1, 16.2], [-5.44, 1.05, 19.21], [-7.26, 0.0, 20.65], [-7.26, 2.1, 22.08], [-5.46, 1.06, 25.04], [-7.23, -0.02, 26.48], [-7.24, 2.09, 28.03], [-1.82, 1.04, 7.44], [-3.64, -0.01, 8.88], [-3.63, 2.09, 10.31], [-1.81, 1.05, 13.32], [-3.63, 0.0, 14.76], [-3.63, 2.1, 16.2], [-1.81, 1.05, 19.21], [-3.63, 0.0, 20.65], [-3.63, 2.1, 22.08], [-1.78, 1.01, 24.98], [-3.62, -0.02, 26.39], [-3.56, 2.09, 27.88], [-3.63, 4.18, 7.44], [-5.45, 3.13, 8.88], [-5.45, 5.23, 10.31], [-3.63, 4.19, 13.32], [-5.44, 3.14, 14.76], [-5.44, 5.24, 16.2], [-3.63, 4.19, 19.21], [-5.44, 3.14, 20.65], [-5.44, 5.24, 22.08], [-3.65, 4.19, 24.98], [-5.42, 3.15, 26.46], [-5.38, 5.26, 27.94], [-7.26, 4.18, 7.44], [-1.82, 9.42, 8.88], [-7.26, -4.2, 10.31], [-7.26, 4.19, 13.32], [0.0, 0.0, 14.76], [-7.26, -4.19, 16.2], [-7.26, 4.19, 19.21], [0.0, 0.0, 20.65], [-7.26, -4.19, 22.08], [-7.24, 4.16, 25.03], [0.01, -0.01, 26.45], [-7.27, -4.16, 27.88], [-7.26, -2.1, 7.44], [-1.82, 3.13, 8.88], [-1.82, 5.23, 10.31], [-7.26, -2.1, 13.32], [-1.81, 3.14, 14.76], [-1.81, 5.24, 16.2], [-7.26, -2.1, 19.21], [-1.81, 3.14, 20.65], [-1.81, 5.24, 22.08], [-7.22, -2.07, 24.99], [-1.8, 3.14, 26.32], [-1.82, 5.18, 27.87], [-1.82, 7.33, 7.44], [-3.64, 6.27, 8.88], [-1.82, -1.06, 10.31], [-1.81, 7.33, 13.32], [-3.63, 6.29, 14.76], [-1.81, -1.05, 16.2], [-1.81, 7.33, 19.21], [-3.63, 6.29, 20.65], [-1.81, -1.05, 22.08], [-1.77, 7.34, 25.04], [-3.62, 6.3, 26.4], [-1.83, -1.03, 27.93], [-6.27, 4.71, 40.6], [-6.27, -2.62, 40.12], [-3.55, -2.1, 39.59], [-7.63, -2.88, 38.1], [-5.82, -1.31, 38.1], [-5.36, -3.67, 38.1], [-3.55, -2.1, 36.58], [-6.27, 4.71, 36.09], [-6.27, -2.62, 35.59], [-2.19, -1.84, 34.03], [-4.0, -3.42, 34.04], [-4.46, -1.07, 34.04], [-6.27, -2.63, 32.54], [-3.55, -2.11, 31.97], [-6.3, 4.73, 31.48], [-4.95, -2.28, 29.99], [-6.75, -3.92, 30.1], [-4.54, 6.19, 29.99], [-1.73, 3.14, 40.6], [-3.55, 5.24, 40.12], [-8.09, -0.53, 39.59], [-4.91, 4.97, 38.1], [-3.1, 6.55, 38.1], [-2.64, 4.19, 38.1], [-8.08, -0.52, 36.58], [-1.73, 3.14, 36.09], [-3.55, 5.24, 35.59], [-6.72, -0.28, 34.07], [-1.29, 4.45, 34.06], [-1.74, 6.8, 34.09], [-3.56, 5.23, 32.55], [-8.11, -0.5, 32.06], [-1.74, 3.13, 31.52], [-2.21, 5.46, 30.1], [-4.02, 3.91, 30.18], [-7.18, -1.57, 30.16], [-5.36, -0.0, 40.6], [-7.18, 2.1, 40.12], [-4.46, 2.62, 39.59], [-8.54, 1.83, 38.1], [-6.72, 3.4, 38.1], [-6.27, 1.05, 38.1], [-4.45, 2.62, 36.58], [-5.36, -0.0, 36.09], [-7.18, 2.1, 35.59], [-3.1, 2.86, 34.07], [-4.91, 1.3, 34.09], [-5.37, 3.66, 34.07], [-7.19, 2.07, 32.58], [-4.49, 2.57, 32.08], [-5.34, -0.0, 31.48], [-5.84, 2.34, 30.12], [-7.64, 0.79, 30.11], [-3.53, 1.56, 30.1], [-2.64, 7.86, 40.6], [-2.64, 0.52, 40.12], [-7.18, -5.24, 39.59], [-4.0, 0.26, 38.1], [-2.19, 1.83, 38.1], [-1.73, -0.53, 38.1], [-7.18, -5.24, 36.58], [-2.64, 7.86, 36.09], [-2.64, 0.52, 35.59], [-5.82, -4.99, 34.09], [-0.38, -0.28, 34.07], [-0.83, 2.08, 34.06], [-2.65, 0.49, 32.55], [-7.14, -5.26, 32.07], [-2.65, 7.82, 31.47], [-1.28, 0.76, 30.16], [-3.0, -0.82, 30.0], [-8.08, 3.12, 30.11]], "largest_force_eV_per_A": 0.024}, "notes_on_the_results": {"warnings": ["The Fermi level has reached r²SCAN's own conduction band, whose carriers hold it back, so the barriers are less sure. The edges are read just behind the relaxed atoms."]}, "run_times": ["structure search with the learned potential PET-MAD and D3 (156 atoms): 277 s on 16 vCPUs (AMD EPYC).", "r²SCAN+rVV10 potentials and edges of a bulk crystal in our DFT code (3 atoms): 5 s on 16 vCPUs (AMD EPYC).", "HSE06 band edges of a bulk crystal in our DFT code (3 atoms): 8 s on 16 vCPUs (AMD EPYC).", "r²SCAN+rVV10 relaxation of a slab in our DFT code, 7 runs (72 to 156 atoms): 29 to 441 s each on 16 vCPUs (AMD EPYC, Intel Xeon).", "r²SCAN+rVV10 single point of a slab in our DFT code, 7 runs (72 to 156 atoms): 45 to 655 s each on 16 vCPUs (AMD EPYC, Intel Xeon)."]}